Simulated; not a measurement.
{"series": "Diffusion of Ca along the Σ5 (310)[001] symmetric tilt boundary of metals", "what_changes": "the host", "about": "These values are gathered from the members' own records, and the series may have further members that aren't given here. A pair of members is compared in the methods that have both. The methods disagree on it if two put it in opposite orders, each by more than any stated margin, and it's otherwise too close to tell if one is within that margin. Signs are counted likewise. A percentage is null where the mean size is within the margin. Agreement between methods doesn't show that they're right.", "quantities": [{"quantity": "activation energy in the easiest direction, in eV", "methods_and_checks": ["r²SCAN forms and saddles in the DFT code, from a learned potential's search, with the other methods as single points on those structures, scaled to their own lattices. They're at 0 K, with one defect in a small periodic cell. Each activation energy counts from the lowest state in its own cell, so a boundary that binds the mover can have a higher one than the crystal and still carry more. H, B, C, N and O were made to travel only as interstitials. This sort missed its lab check, of activation energies in metals. Differences between guests in one metal were off by 0.41 eV, or 148% of their measured size. Differences between metals' self-diffusion were off by 0.50 eV, or 54% of their measured size. Most guests' measurements are of the triple product, which includes segregation, and were compared with the route's top over the guest in the perfect crystal. The median of three of our higher-energy boundaries stood for a polycrystal. Each was taken in its easiest direction, though a real polycrystal needs the harder ones too."], "members": [{"member": "Cu (fcc)", "note": "For Ca as an interstitial, or on a site beside an interstitial Cu atom, at the boundary: its highest hop along [001] moves 8 atoms at once, by 10.8 Å in all, in a cell only 9.1 Å wide, so its barrier may depend on that width.", "r²SCAN": 2.15, "PBEsol": 2.12, "RPBE": 1.88}, {"member": "Mo (bcc)", "r²SCAN": 2.78, "PBEsol": 2.67, "RPBE": 2.8}, {"member": "Rh (fcc)", "r²SCAN": 2.91, "PBEsol": 3.02, "RPBE": 2.65}, {"member": "Ir (fcc)", "r²SCAN": 3.96, "PBEsol": 4.24, "RPBE": 3.67}], "agreement": {"margin": 0.05, "all methods": {"on_each_member's_sign": {"agree": 4, "disagree": 0}, "on_each_pair's_order": {"agree": 5, "disagree": 1}}, "PBEsol against r²SCAN": {"on_each_member's_sign": {"agree": 4, "disagree": 0}, "on_each_pair's_order": {"agree": 6, "disagree": 0}, "mean_difference": 0.0625, "mean_absolute_difference_as_percent_of_the_mean_size": 4.5, "mean_absolute_difference_in_changes_between_members_as_percent_of_their_mean_size": 23.6}, "RPBE against r²SCAN": {"on_each_member's_sign": {"agree": 4, "disagree": 0}, "on_each_pair's_order": {"agree": 5, "disagree": 1}, "mean_difference": -0.2, "mean_absolute_difference_as_percent_of_the_mean_size": 7.1, "mean_absolute_difference_in_changes_between_members_as_percent_of_their_mean_size": 16.9}}}, {"quantity": "segregation energy of the lowest state, in eV (negative where it's bound)", "methods_and_checks": ["r²SCAN forms and saddles in the DFT code, from a learned potential's search, with the other methods as single points on those structures, scaled to their own lattices. They're at 0 K, with one defect in a small periodic cell. Each activation energy counts from the lowest state in its own cell, so a boundary that binds the mover can have a higher one than the crystal and still carry more. H, B, C, N and O were made to travel only as interstitials. This sort missed its lab check, of activation energies in metals. Differences between guests in one metal were off by 0.41 eV, or 148% of their measured size. Differences between metals' self-diffusion were off by 0.50 eV, or 54% of their measured size. Most guests' measurements are of the triple product, which includes segregation, and were compared with the route's top over the guest in the perfect crystal. The median of three of our higher-energy boundaries stood for a polycrystal. Each was taken in its easiest direction, though a real polycrystal needs the harder ones too."], "members": [{"member": "Cu (fcc)", "note": "For Ca as an interstitial, or on a site beside an interstitial Cu atom, at the boundary: its highest hop along [001] moves 8 atoms at once, by 10.8 Å in all, in a cell only 9.1 Å wide, so its barrier may depend on that width.", "r²SCAN": -2.38, "PBEsol": -2.29, "RPBE": -2.11}, {"member": "Mo (bcc)", "r²SCAN": -1.08, "PBEsol": -0.95, "RPBE": -1.16}, {"member": "Rh (fcc)", "r²SCAN": -1.76, "PBEsol": -1.81, "RPBE": -1.69}, {"member": "Ir (fcc)", "r²SCAN": -2.27, "PBEsol": -2.24, "RPBE": -2.19}], "agreement": {"margin": 0.05, "all methods": {"on_each_member's_sign": {"agree": 4, "disagree": 0}, "on_each_pair's_order": {"agree": 5, "disagree": 1}}, "PBEsol against r²SCAN": {"on_each_member's_sign": {"agree": 4, "disagree": 0}, "on_each_pair's_order": {"agree": 5, "disagree": 0, "too_close_to_tell": 1}, "mean_difference": 0.05, "mean_absolute_difference_as_percent_of_the_mean_size": 4.0, "mean_absolute_difference_in_changes_between_members_as_percent_of_their_mean_size": 13.6}, "RPBE against r²SCAN": {"on_each_member's_sign": {"agree": 4, "disagree": 0}, "on_each_pair's_order": {"agree": 5, "disagree": 1}, "mean_difference": 0.085, "mean_absolute_difference_as_percent_of_the_mean_size": 6.7, "mean_absolute_difference_in_changes_between_members_as_percent_of_their_mean_size": 24.0}}}, {"quantity": "activation energy in the easiest direction less the perfect crystal's, in eV", "methods_and_checks": ["r²SCAN forms and saddles in the DFT code, from a learned potential's search, with the other methods as single points on those structures, scaled to their own lattices. They're at 0 K, with one defect in a small periodic cell. Each activation energy counts from the lowest state in its own cell, so a boundary that binds the mover can have a higher one than the crystal and still carry more. H, B, C, N and O were made to travel only as interstitials. This sort missed its lab check, of activation energies in metals. Differences between guests in one metal were off by 0.41 eV, or 148% of their measured size. Differences between metals' self-diffusion were off by 0.50 eV, or 54% of their measured size. Most guests' measurements are of the triple product, which includes segregation, and were compared with the route's top over the guest in the perfect crystal. The median of three of our higher-energy boundaries stood for a polycrystal. Each was taken in its easiest direction, though a real polycrystal needs the harder ones too."], "members": [{"member": "Cu (fcc)", "note": "For Ca as an interstitial, or on a site beside an interstitial Cu atom, at the boundary: its highest hop along [001] moves 8 atoms at once, by 10.8 Å in all, in a cell only 9.1 Å wide, so its barrier may depend on that width.", "r²SCAN": 0.8, "PBEsol": 0.64, "RPBE": 0.72}, {"member": "Mo (bcc)", "r²SCAN": -1.31, "PBEsol": -1.31, "RPBE": -0.87}, {"member": "Rh (fcc)", "r²SCAN": -0.25, "PBEsol": -0.49, "RPBE": -0.25}, {"member": "Ir (fcc)", "r²SCAN": 0.18, "PBEsol": 0.09, "RPBE": 0.16}], "agreement": {"margin": 0.05, "all methods": {"on_each_member's_sign": {"agree": 4, "disagree": 0}, "on_each_pair's_order": {"agree": 6, "disagree": 0}}, "PBEsol against r²SCAN": {"on_each_member's_sign": {"agree": 4, "disagree": 0}, "on_each_pair's_order": {"agree": 6, "disagree": 0}, "mean_difference": -0.122, "mean_absolute_difference_as_percent_of_the_mean_size": 19.3, "mean_absolute_difference_in_changes_between_members_as_percent_of_their_mean_size": 11.7}, "RPBE against r²SCAN": {"on_each_member's_sign": {"agree": 4, "disagree": 0}, "on_each_pair's_order": {"agree": 6, "disagree": 0}, "mean_difference": 0.085, "mean_absolute_difference_as_percent_of_the_mean_size": 21.3, "mean_absolute_difference_in_changes_between_members_as_percent_of_their_mean_size": 23.4}}}, {"quantity": "activation energy of that mover's dilute flux in the easiest direction less the perfect crystal's, in eV (with the segregation energy counted)", "methods_and_checks": ["r²SCAN forms and saddles in the DFT code, from a learned potential's search, with the other methods as single points on those structures, scaled to their own lattices. They're at 0 K, with one defect in a small periodic cell. Each activation energy counts from the lowest state in its own cell, so a boundary that binds the mover can have a higher one than the crystal and still carry more. H, B, C, N and O were made to travel only as interstitials. This sort missed its lab check, of activation energies in metals. Differences between guests in one metal were off by 0.41 eV, or 148% of their measured size. Differences between metals' self-diffusion were off by 0.50 eV, or 54% of their measured size. Most guests' measurements are of the triple product, which includes segregation, and were compared with the route's top over the guest in the perfect crystal. The median of three of our higher-energy boundaries stood for a polycrystal. Each was taken in its easiest direction, though a real polycrystal needs the harder ones too."], "members": [{"member": "Cu (fcc)", "note": "For Ca as an interstitial, or on a site beside an interstitial Cu atom, at the boundary: its highest hop along [001] moves 8 atoms at once, by 10.8 Å in all, in a cell only 9.1 Å wide, so its barrier may depend on that width.", "r²SCAN": -1.58, "PBEsol": -1.65, "RPBE": -1.38}, {"member": "Mo (bcc)", "r²SCAN": -2.4, "PBEsol": -2.26, "RPBE": -2.04}, {"member": "Rh (fcc)", "r²SCAN": -2.01, "PBEsol": -2.29, "RPBE": -1.95}, {"member": "Ir (fcc)", "r²SCAN": -2.09, "PBEsol": -2.15, "RPBE": -2.03}], "agreement": {"margin": 0.05, "all methods": {"on_each_member's_sign": {"agree": 4, "disagree": 0}, "on_each_pair's_order": {"agree": 3, "disagree": 1, "too_close_to_tell": 2}}, "PBEsol against r²SCAN": {"on_each_member's_sign": {"agree": 4, "disagree": 0}, "on_each_pair's_order": {"agree": 4, "disagree": 1, "too_close_to_tell": 1}, "mean_difference": -0.0675, "mean_absolute_difference_as_percent_of_the_mean_size": 6.8, "mean_absolute_difference_in_changes_between_members_as_percent_of_their_mean_size": 50.0}, "RPBE against r²SCAN": {"on_each_member's_sign": {"agree": 4, "disagree": 0}, "on_each_pair's_order": {"agree": 5, "disagree": 0, "too_close_to_tell": 1}, "mean_difference": 0.17, "mean_absolute_difference_as_percent_of_the_mean_size": 8.4, "mean_absolute_difference_in_changes_between_members_as_percent_of_their_mean_size": 40.9}}}]}